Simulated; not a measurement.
{"series": "On bare bixbyite Y₂O₃(111), one Y atom takes 3 Cl and then one py after another", "what_changes": "their number", "about": "These values are gathered from the members' own records, and the series may have further members that aren't given here. A pair of members is compared in the methods that have both. The methods disagree on it if two put it in opposite orders, each by more than any stated margin, and it's otherwise too close to tell if one is within that margin. Signs are counted likewise. A percentage is null where the mean size is within the margin. Agreement between methods doesn't show that they're right.", "quantities": [{"quantity": "the energy to take up the last ligand, in eV", "methods_and_checks": ["A model of a step in thermal atomic layer etching. Materials and reagents are varied systematically, so this pair needn't be a known or workable etch. Each value is the energy of its equation's right side less the left, so a large positive one is a very unfavourable step. What isn't in square brackets is a gas. Each gas is the one written molecule, though some would condense or form dimers, as those of Al and Ga do strongly. Plane-wave PAW DFT, with no zero-point terms. Learned potentials proposed the structures, r²SCAN+rVV10 converged them, and any other method is a single point on those. RPBE has no dispersion term, so can put a state that dispersion binds, as it does a large adsorbed molecule, far too high. This sort of step hasn't been checked against measurements on surfaces. With two or more ligands on the atom, one search alone can miss a far lower form. "], "members": [{"member": "1", "note": "[Y with 3 Cl, 3 H] + pyridine → [Y with 3 Cl and 1 py, 3 H]. With 3 Cl, 3 of the surface's own O have changed site. That state's energy includes this, on which the methods can differ much. With 3 Cl and 1 py, 1 Cl lies under the surface, and no way there was calculated. So that state's energy isn't that of binding on top. With 3 Cl and 1 py, 2 of the surface's own O have changed site. That state's energy includes this, on which the methods can differ much. py is pyridine. By a learned potential, the surface with 3 Cl and 1 py on its Y atom and 3 H on its O atoms is metastable by about 0.9 eV.", "r²SCAN+rVV10": -0.41, "HSE06-D3(BJ)": -0.42, "rev-vdW-DF2": -0.44, "RPBE": -0.12, "ωB97M-V": -0.57}, {"member": "2", "note": "[Y with 3 Cl and 1 py, 3 H] + pyridine → [Y with 3 Cl and 2 py, 3 H]. With 3 Cl and 1 py, 1 Cl lies under the surface, and no way there was calculated. So that state's energy isn't that of binding on top. With 3 Cl and 1 py, 2 of the surface's own O have changed site. That state's energy includes this, on which the methods can differ much. With 3 Cl and 2 py, 1 Cl lies under the surface, and no way there was calculated. So that state's energy isn't that of binding on top. With 3 Cl and 2 py, 2 of the surface's own O have changed site. That state's energy includes this, on which the methods can differ much. py is pyridine. By a learned potential, the surface with 3 Cl and 2 py on its Y atom and 3 H on its O atoms is metastable by about 1.4 eV.", "r²SCAN+rVV10": -0.61, "HSE06-D3(BJ)": -0.65, "rev-vdW-DF2": -0.49, "RPBE": 0.37, "ωB97M-V": -0.68}], "agreement": {"margin": 0.03, "all methods but RPBE": {"on_each_member's_sign": {"agree": 2, "disagree": 0}, "on_each_pair's_order": {"agree": 1, "disagree": 0}}, "all methods": {"on_each_member's_sign": {"agree": 1, "disagree": 1}, "on_each_pair's_order": {"agree": 0, "disagree": 1}}, "HSE06-D3(BJ) against r²SCAN+rVV10": {"on_each_member's_sign": {"agree": 2, "disagree": 0}, "on_each_pair's_order": {"agree": 1, "disagree": 0}, "mean_difference": -0.025, "mean_absolute_difference_as_percent_of_the_mean_size": 4.9, "mean_absolute_difference_in_changes_between_members_as_percent_of_their_mean_size": 15.0}, "rev-vdW-DF2 against r²SCAN+rVV10": {"on_each_member's_sign": {"agree": 2, "disagree": 0}, "on_each_pair's_order": {"agree": 1, "disagree": 0}, "mean_difference": 0.045, "mean_absolute_difference_as_percent_of_the_mean_size": 14.7, "mean_absolute_difference_in_changes_between_members_as_percent_of_their_mean_size": 75.0}, "ωB97M-V against r²SCAN+rVV10": {"on_each_member's_sign": {"agree": 2, "disagree": 0}, "on_each_pair's_order": {"agree": 1, "disagree": 0}, "mean_difference": -0.115, "mean_absolute_difference_as_percent_of_the_mean_size": 22.5, "mean_absolute_difference_in_changes_between_members_as_percent_of_their_mean_size": 45.0}, "RPBE against r²SCAN+rVV10": {"on_each_member's_sign": {"agree": 1, "disagree": 1}, "on_each_pair's_order": {"agree": 0, "disagree": 1}, "mean_difference": 0.635, "mean_absolute_difference_as_percent_of_the_mean_size": 124.5, "mean_absolute_difference_in_changes_between_members_as_percent_of_their_mean_size": 345.0}}}, {"quantity": "the energy for the atom to leave with its ligands, in eV", "methods_and_checks": ["A model of a step in thermal atomic layer etching. Materials and reagents are varied systematically, so this pair needn't be a known or workable etch. Each value is the energy of its equation's right side less the left, so a large positive one is a very unfavourable step. What isn't in square brackets is a gas. Each gas is the one written molecule, though some would condense or form dimers, as those of Al and Ga do strongly. Plane-wave PAW DFT, with no zero-point terms. Learned potentials proposed the structures, r²SCAN+rVV10 converged them, and any other method is a single point on those. RPBE has no dispersion term, so can put a state that dispersion binds, as it does a large adsorbed molecule, far too high. This sort of step hasn't been checked against measurements on surfaces. With two or more ligands on the atom, one search alone can miss a far lower form. "], "members": [{"member": "1", "note": "[Y with 3 Cl and 1 py, 3 H] → [vacancy, 3 H] + YCl₃(py). With 3 Cl and 1 py, 1 Cl lies under the surface, and no way there was calculated. So that state's energy isn't that of binding on top. With 3 Cl and 1 py, 2 of the surface's own O have changed site. That state's energy includes this, on which the methods can differ much. By a learned potential, the surface with 3 Cl and 1 py on its Y atom and 3 H on its O atoms is metastable by about 0.9 eV.", "r²SCAN+rVV10": 6.59, "HSE06-D3(BJ)": 6.71, "rev-vdW-DF2": 5.91, "RPBE": 3.75, "ωB97M-V": 7.0}, {"member": "2", "note": "[Y with 3 Cl and 2 py, 3 H] → [vacancy, 3 H] + YCl₃(py)₂. With 3 Cl and 2 py, 1 Cl lies under the surface, and no way there was calculated. So that state's energy isn't that of binding on top. With 3 Cl and 2 py, 2 of the surface's own O have changed site. That state's energy includes this, on which the methods can differ much. By a learned potential, the surface with 3 Cl and 2 py on its Y atom and 3 H on its O atoms is metastable by about 1.4 eV.", "r²SCAN+rVV10": 5.98, "HSE06-D3(BJ)": 6.17, "rev-vdW-DF2": 5.29, "RPBE": 2.65, "ωB97M-V": 6.43}], "agreement": {"margin": 0.03, "all methods but RPBE": {"on_each_member's_sign": {"agree": 2, "disagree": 0}, "on_each_pair's_order": {"agree": 1, "disagree": 0}}, "all methods": {"on_each_member's_sign": {"agree": 2, "disagree": 0}, "on_each_pair's_order": {"agree": 1, "disagree": 0}}, "HSE06-D3(BJ) against r²SCAN+rVV10": {"on_each_member's_sign": {"agree": 2, "disagree": 0}, "on_each_pair's_order": {"agree": 1, "disagree": 0}, "mean_difference": 0.155, "mean_absolute_difference_as_percent_of_the_mean_size": 2.5, "mean_absolute_difference_in_changes_between_members_as_percent_of_their_mean_size": 11.5}, "rev-vdW-DF2 against r²SCAN+rVV10": {"on_each_member's_sign": {"agree": 2, "disagree": 0}, "on_each_pair's_order": {"agree": 1, "disagree": 0}, "mean_difference": -0.685, "mean_absolute_difference_as_percent_of_the_mean_size": 10.9, "mean_absolute_difference_in_changes_between_members_as_percent_of_their_mean_size": 1.6}, "ωB97M-V against r²SCAN+rVV10": {"on_each_member's_sign": {"agree": 2, "disagree": 0}, "on_each_pair's_order": {"agree": 1, "disagree": 0}, "mean_difference": 0.43, "mean_absolute_difference_as_percent_of_the_mean_size": 6.8, "mean_absolute_difference_in_changes_between_members_as_percent_of_their_mean_size": 6.6}, "RPBE against r²SCAN+rVV10": {"on_each_member's_sign": {"agree": 2, "disagree": 0}, "on_each_pair's_order": {"agree": 1, "disagree": 0}, "mean_difference": -3.08, "mean_absolute_difference_as_percent_of_the_mean_size": 49.1, "mean_absolute_difference_in_changes_between_members_as_percent_of_their_mean_size": 80.3}}}, {"quantity": "the energy of the whole removal from this site, in eV", "methods_and_checks": ["A model of a step in thermal atomic layer etching. Materials and reagents are varied systematically, so this pair needn't be a known or workable etch. Each value is the energy of its equation's right side less the left, so a large positive one is a very unfavourable step. What isn't in square brackets is a gas. Each gas is the one written molecule, though some would condense or form dimers, as those of Al and Ga do strongly. Plane-wave PAW DFT, with no zero-point terms. Learned potentials proposed the structures, r²SCAN+rVV10 converged them, and any other method is a single point on those. RPBE has no dispersion term, so can put a state that dispersion binds, as it does a large adsorbed molecule, far too high. This sort of step hasn't been checked against measurements on surfaces. With two or more ligands on the atom, one search alone can miss a far lower form. "], "members": [{"member": "1", "note": "[surface] + 3 HCl + pyridine → [vacancy, 3 H] + YCl₃(py).", "r²SCAN+rVV10": -1.86, "HSE06-D3(BJ)": -1.84, "rev-vdW-DF2": -1.68, "RPBE": -1.95, "ωB97M-V": -1.73}, {"member": "2", "note": "[surface] + 3 HCl + 2 pyridine → [vacancy, 3 H] + YCl₃(py)₂.", "r²SCAN+rVV10": -3.08, "HSE06-D3(BJ)": -3.03, "rev-vdW-DF2": -2.8, "RPBE": -2.68, "ωB97M-V": -2.98}], "agreement": {"margin": 0.03, "all methods but RPBE": {"on_each_member's_sign": {"agree": 2, "disagree": 0}, "on_each_pair's_order": {"agree": 1, "disagree": 0}}, "all methods": {"on_each_member's_sign": {"agree": 2, "disagree": 0}, "on_each_pair's_order": {"agree": 1, "disagree": 0}}, "HSE06-D3(BJ) against r²SCAN+rVV10": {"on_each_member's_sign": {"agree": 2, "disagree": 0}, "on_each_pair's_order": {"agree": 1, "disagree": 0}, "mean_difference": 0.035, "mean_absolute_difference_as_percent_of_the_mean_size": 1.4, "mean_absolute_difference_in_changes_between_members_as_percent_of_their_mean_size": 2.5}, "rev-vdW-DF2 against r²SCAN+rVV10": {"on_each_member's_sign": {"agree": 2, "disagree": 0}, "on_each_pair's_order": {"agree": 1, "disagree": 0}, "mean_difference": 0.23, "mean_absolute_difference_as_percent_of_the_mean_size": 9.3, "mean_absolute_difference_in_changes_between_members_as_percent_of_their_mean_size": 8.2}, "ωB97M-V against r²SCAN+rVV10": {"on_each_member's_sign": {"agree": 2, "disagree": 0}, "on_each_pair's_order": {"agree": 1, "disagree": 0}, "mean_difference": 0.115, "mean_absolute_difference_as_percent_of_the_mean_size": 4.7, "mean_absolute_difference_in_changes_between_members_as_percent_of_their_mean_size": 2.5}, "RPBE against r²SCAN+rVV10": {"on_each_member's_sign": {"agree": 2, "disagree": 0}, "on_each_pair's_order": {"agree": 1, "disagree": 0}, "mean_difference": 0.155, "mean_absolute_difference_as_percent_of_the_mean_size": 9.9, "mean_absolute_difference_in_changes_between_members_as_percent_of_their_mean_size": 40.2}}}, {"quantity": "the energy of the whole removal from the bulk crystal, in eV", "methods_and_checks": ["A model of a step in thermal atomic layer etching. Materials and reagents are varied systematically, so this pair needn't be a known or workable etch. Each value is the energy of its equation's right side less the left, so a large positive one is a very unfavourable step. What isn't in square brackets is a gas. Each gas is the one written molecule, though some would condense or form dimers, as those of Al and Ga do strongly. Plane-wave PAW DFT, with no zero-point terms. Learned potentials proposed the structures, r²SCAN+rVV10 converged them, and any other method is a single point on those. RPBE has no dispersion term, so can put a state that dispersion binds, as it does a large adsorbed molecule, far too high. This sort of step hasn't been checked against measurements on surfaces. With two or more ligands on the atom, one search alone can miss a far lower form. "], "members": [{"member": "1", "note": "[Y's share of the crystal] + 3 HCl + pyridine → YCl₃(py) + 1.5 H₂O.", "r²SCAN+rVV10": -0.45, "HSE06-D3(BJ)": -0.43, "rev-vdW-DF2": -0.44, "RPBE": -1.07, "ωB97M-V": -0.35}, {"member": "2", "note": "[Y's share of the crystal] + 3 HCl + 2 pyridine → YCl₃(py)₂ + 1.5 H₂O.", "r²SCAN+rVV10": -1.66, "HSE06-D3(BJ)": -1.63, "rev-vdW-DF2": -1.55, "RPBE": -1.8, "ωB97M-V": -1.6}], "agreement": {"margin": 0.03, "all methods but RPBE": {"on_each_member's_sign": {"agree": 2, "disagree": 0}, "on_each_pair's_order": {"agree": 1, "disagree": 0}}, "all methods": {"on_each_member's_sign": {"agree": 2, "disagree": 0}, "on_each_pair's_order": {"agree": 1, "disagree": 0}}, "HSE06-D3(BJ) against r²SCAN+rVV10": {"on_each_member's_sign": {"agree": 2, "disagree": 0}, "on_each_pair's_order": {"agree": 1, "disagree": 0}, "mean_difference": 0.025, "mean_absolute_difference_as_percent_of_the_mean_size": 2.4, "mean_absolute_difference_in_changes_between_members_as_percent_of_their_mean_size": 0.8}, "rev-vdW-DF2 against r²SCAN+rVV10": {"on_each_member's_sign": {"agree": 2, "disagree": 0}, "on_each_pair's_order": {"agree": 1, "disagree": 0}, "mean_difference": 0.06, "mean_absolute_difference_as_percent_of_the_mean_size": 5.7, "mean_absolute_difference_in_changes_between_members_as_percent_of_their_mean_size": 8.3}, "ωB97M-V against r²SCAN+rVV10": {"on_each_member's_sign": {"agree": 2, "disagree": 0}, "on_each_pair's_order": {"agree": 1, "disagree": 0}, "mean_difference": 0.08, "mean_absolute_difference_as_percent_of_the_mean_size": 7.6, "mean_absolute_difference_in_changes_between_members_as_percent_of_their_mean_size": 3.3}, "RPBE against r²SCAN+rVV10": {"on_each_member's_sign": {"agree": 2, "disagree": 0}, "on_each_pair's_order": {"agree": 1, "disagree": 0}, "mean_difference": -0.38, "mean_absolute_difference_as_percent_of_the_mean_size": 36.0, "mean_absolute_difference_in_changes_between_members_as_percent_of_their_mean_size": 39.7}}}]}